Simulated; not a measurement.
{"material": "amorphous Si₇₉Sc₂₁ oxynitride with 28% N", "family": "silicate, aluminate and oxynitride glasses", "design": {"Al": 0, "Mg": 0, "Sr": 0, "La": 0, "Y": 0, "Sc": 21, "Ta": 0, "Ti": 0, "nitrogen": 28}, "nominal_atomic_percent": {"Si": 29.67, "Sc": 7.89, "O": 44.96, "N": 17.48}, "method": "One small cell of this glass, which a learned potential quenched from the melt. r²SCAN in the DFT code relaxed the atoms without spin, in a cell whose volume the potential had set, and HSE06 was run on the result. A gap lies between a cell's highest filled and lowest empty levels at Γ, so tail and defect states count. The formation energy is from the elements' crystals and O₂ and N₂ molecules, with no correction. The quench is many orders of magnitude faster than any real melt's, and the glass has no hydrogen or pores, so a deposited film may be denser or lighter. This composition may crystallise, unmix or lose nitrogen when it is really melted.", "check_against_measurements": "None of these values has been checked against measurements.", "atoms_in_the_cell": {"N": 14, "O": 36, "Sc": 6, "Si": 24}, "shows_crystalline_order": false, "formation_energy_ev_per_atom": -2.446, "r2scan_gap_ev": 3.134, "hse06_gap_ev": 4.38, "relaxation": {"converged": true, "steps": 7, "energy_change_ev": -0.177, "largest_force_left_ev_per_angstrom": 0.054}, "structure_from_the_learned_potential": {"cubic_cell_side_angstrom": 10.113, "positions_angstrom": {"N": [[7.473, 4.372, 7.632], [8.326, 8.596, 0.906], [9.949, 6.663, 4.509], [5.727, 0.436, 5.021], [9.394, 3.492, 2.69], [9.314, 0.221, 9.123], [0.749, 1.273, 3.726], [0.921, 9.471, 1.413], [3.548, 3.159, 9.487], [7.776, 6.87, 6.401], [1.691, 1.394, 9.114], [5.847, 4.948, 5.339], [3.065, 1.956, 5.05], [0.496, 7.175, 10.024]], "O": [[3.47, 9.337, 5.315], [4.858, 4.905, 7.855], [8.227, 9.063, 4.774], [2.436, 5.583, 8.527], [4.698, 2.993, 3.117], [6.59, 9.622, 9.224], [5.919, 9.825, 1.871], [5.576, 7.817, 0.273], [8.191, 1.475, 4.297], [6.831, 4.318, 2.12], [5.093, 7.531, 5.502], [0.61, 3.244, 5.474], [2.617, 2.257, 2.106], [1.681, 7.032, 2.494], [4.246, 5.532, 0.315], [3.995, 0.865, 7.494], [3.525, 7.931, 7.606], [1.181, 8.969, 4.072], [5.445, 2.634, 6.514], [8.005, 6.687, 9.138], [4.082, 0.593, 9.98], [8.374, 3.767, 0.085], [7.136, 1.941, 8.843], [3.107, 7.915, 0.515], [8.778, 5.926, 1.486], [9.001, 1.024, 1.723], [7.76, 0.364, 6.853], [9.552, 2.653, 8.118], [9.935, 5.67, 7.864], [2.397, 4.375, 3.64], [3.258, 9.999, 2.745], [4.686, 6.891, 2.601], [7.136, 6.912, 4.024], [0.808, 4.54, 0.059], [2.47, 6.956, 5.178], [0.78, 0.901, 6.628]], "Sc": [[0.418, 4.59, 4.1], [4.464, 1.277, 1.744], [1.656, 2.897, 0.463], [4.81, 9.07, 3.855], [4.43, 9.031, 8.901], [5.453, 4.915, 3.271]], "Si": [[0.322, 1.261, 8.182], [3.348, 1.612, 8.859], [1.299, 7.378, 4.082], [3.769, 4.756, 9.036], [9.484, 9.92, 0.741], [1.298, 1.79, 5.33], [4.542, 1.38, 5.923], [8.139, 3.222, 8.714], [3.116, 2.943, 3.585], [8.907, 7.056, 0.341], [8.502, 7.446, 4.881], [7.436, 0.342, 5.23], [4.372, 6.959, 1.037], [5.902, 4.151, 6.83], [8.349, 4.337, 1.618], [1.585, 10.072, 2.949], [0.918, 5.736, 9.095], [1.531, 7.881, 1.083], [8.307, 5.909, 7.72], [3.526, 7.907, 6.013], [7.724, 0.471, 8.459], [6.374, 6.508, 5.453], [9.311, 1.835, 3.142], [6.683, 8.994, 0.696]]}}, "structure_relaxed_by_dft": {"cubic_cell_side_angstrom": 10.113, "positions_angstrom": {"N": [[7.464, 4.376, 7.653], [8.331, 8.591, 0.922], [9.915, 6.687, 4.489], [5.745, 0.432, 5.042], [9.413, 3.51, 2.706], [9.3, 0.221, 9.132], [0.762, 1.299, 3.728], [0.93, 9.465, 1.433], [3.512, 3.178, 9.408], [7.77, 6.858, 6.399], [1.674, 1.385, 9.115], [5.901, 4.92, 5.298], [3.049, 1.955, 5.068], [0.506, 7.175, 10.031]], "O": [[3.491, 9.308, 5.267], [4.848, 4.929, 7.784], [8.278, 9.114, 4.808], [2.448, 5.648, 8.501], [4.697, 2.903, 3.12], [6.583, 9.616, 9.224], [5.935, 9.838, 1.844], [5.58, 7.799, 0.273], [8.2, 1.516, 4.309], [6.84, 4.364, 2.16], [5.054, 7.473, 5.506], [0.599, 3.262, 5.484], [2.628, 2.204, 2.081], [1.678, 7.052, 2.529], [4.287, 5.513, 0.257], [3.977, 0.84, 7.474], [3.551, 7.996, 7.596], [1.191, 9.006, 4.112], [5.428, 2.629, 6.525], [8.022, 6.664, 9.158], [4.057, 0.612, 9.951], [8.344, 3.771, 0.119], [7.12, 1.947, 8.884], [3.116, 7.879, 0.526], [8.792, 5.936, 1.509], [9.018, 1.026, 1.728], [7.745, 0.415, 6.872], [9.538, 2.648, 8.156], [9.945, 5.686, 7.839], [2.417, 4.318, 3.605], [3.279, 9.979, 2.758], [4.681, 6.787, 2.585], [7.098, 7.035, 4.039], [0.819, 4.551, 0.01], [2.415, 6.953, 5.214], [0.756, 0.91, 6.633]], "Sc": [[0.468, 4.591, 4.109], [4.438, 1.234, 1.733], [1.653, 2.913, 0.442], [4.884, 9.02, 3.889], [4.422, 9.041, 8.921], [5.399, 4.828, 3.261]], "Si": [[0.307, 1.26, 8.191], [3.314, 1.619, 8.82], [1.263, 7.42, 4.112], [3.767, 4.774, 8.974], [9.495, 9.919, 0.745], [1.279, 1.801, 5.346], [4.533, 1.372, 5.917], [8.127, 3.225, 8.742], [3.107, 2.876, 3.564], [8.921, 7.051, 0.351], [8.497, 7.49, 4.895], [7.465, 0.377, 5.241], [4.384, 6.913, 1.028], [5.914, 4.143, 6.801], [8.36, 4.354, 1.641], [1.598, 10.083, 2.973], [0.929, 5.751, 9.065], [1.535, 7.871, 1.101], [8.313, 5.906, 7.72], [3.505, 7.891, 6.001], [7.711, 0.491, 8.476], [6.378, 6.497, 5.434], [9.323, 1.857, 3.146], [6.689, 8.978, 0.692]]}}, "run_times": ["a learned potential's quench at 7 K/ps in LAMMPS, 4 melts to a run, 4 runs (397 to 402 atoms): 3,613 to 6,089 s each on 4 vCPUs (AMD EPYC, Intel Xeon).", "a learned potential's quench of 6 small cells in LAMMPS (80 atoms): 269 s on 4 vCPUs (AMD EPYC).", "r²SCAN relaxation, 6 runs (77 to 80 atoms): 16 to 42 s each on 16 vCPUs (AMD EPYC, Intel Xeon).", "r²SCAN single point, 6 runs (77 to 80 atoms): 7 to 13 s each on 16 vCPUs (AMD EPYC).", "HSE06 single point, 6 runs (77 to 80 atoms): 14 to 35 s each on 16 vCPUs (AMD EPYC)."]}